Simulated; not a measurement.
{"formula": "BeSnN2", "space_group": "Pna2_1", "property": "effective masses", "method": {"name": "r²SCAN without spin–orbit coupling or phonons, as the bare bands' conductivity masses, averaged over each edge's carriers at 300 K", "program": "The DFT code and BoltzTraP2 26.3.1", "known_error": "In our tests against HSE06 with spin–orbit coupling, r²SCAN's mean masses were 8% off for the electrons of 12 semiconductors and 13% off for the holes of nine, which were mostly too light."}, "notes": ["A carrier's mass is the harmonic mean over directions.", "The distance to the next band is the least at one k-point, among the states within 0.1 eV of the edge.", "The remaining notes are on the crystal's structure and ground state.", "The gap in r²SCAN is typically 20 to 30% too narrow, by our tests."], "structure": {"cell": {"a": 5.502, "b": 6.236, "c": 5.101}, "sites": [["Be", "4a", 0.0747, 0.1244, 0], ["Sn", "4a", 0.1036, 0.6223, 0.0032], ["N", "4a", 0.0527, 0.1014, 0.6532], ["N", "4a", 0.1032, 0.6472, 0.5959]], "relaxed_in": "r²SCAN", "starting_structure": "a guess, made by putting other elements into another crystal's structure, and relaxing or resizing it with learned potentials"}, "values": {"electron_mass_mₑ": 0.24, "electron_masses_by_direction_mₑ": {"along c": 0.23, "along b": 0.23, "along a": 0.27}, "electron_density_of_states_mass_mₑ": 0.23, "effective_density_of_conduction_states_at_300_K_per_cm3": 2.8e+18, "conduction_bottom_at": "Γ", "distance_to_the_next_conduction_band_eV": 1.86, "hole_mass_mₑ": 0.96, "hole_masses_by_direction_mₑ": {"along b": 0.48, "along a": 1.9, "along c": 2.0}, "hole_density_of_states_mass_mₑ": 1.2, "effective_density_of_valence_states_at_300_K_per_cm3": 3.3e+19, "valence_top_at": "Γ", "distance_to_the_next_valence_band_eV": 0.04}, "ground_state": {"method": "r²SCAN", "program": "dft", "energy_above_hull_meV_per_atom": 57, "magnetic_order": "none"}, "run_times": {"this_property": ["r²SCAN single point with band energies (16 atoms, 54 k-points, bands at 63 k-points): 12 s on 4 vCPUs (AMD EPYC).", "r²SCAN single point with band energies, 5 runs (16 atoms, 54 k-points): from 9 s (bands at 85 k-points) to 12 s (bands at 320 k-points) on 16 vCPUs (AMD EPYC), summing to 54 s.", "BoltzTraP2, band interpolation and Boltzmann transport (16 atoms, 4 bands, 408 irreducible k-points): 18 s on 4 vCPUs (AMD EPYC).", "Together these used 16 vCPU-minutes."]}}